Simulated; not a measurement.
{"series": "Diffusion of O as an interstitial, or on a site beside an interstitial N atom, along grain boundaries of TiN (rock salt)", "what_changes": "the boundary", "about": "These values are gathered from the members' own records, and the series may have further members that aren't given here. A pair of members is compared in the methods that have both. The methods disagree on it if two put it in opposite orders, each by more than any stated margin, and it's otherwise too close to tell if one is within that margin. Signs are counted likewise. A percentage is null where the mean size is within the margin. Agreement between methods doesn't show that they're right.", "quantities": [{"quantity": "migration barrier in the easiest direction, in eV", "methods_and_checks": ["r²SCAN forms and saddles in the DFT code, from a learned potential's search, with the other methods as single points on those structures, scaled to their own lattices. They're at 0 K, with one defect in a small periodic cell. Each migration barrier counts from the lowest state in its own cell, so a boundary that binds the mover can have a higher one than the crystal and still carry more. A migration barrier leaves out the cost of forming the defect. No antisites were sought. Too few measurements could be compared to pass or fail our migration barriers in conducting compounds. The mean error of r²SCAN was 1.56 eV for 3 loosely measured activation energies of guests in films of TiN (205% of their size, with all of ours too high). Such measurements disagree widely, and a film may have open gaps between its grains."], "members": [{"member": "Σ3 (111)[1-10] symmetric tilt boundary", "r²SCAN": 2.17, "RPBE": 1.79}, {"member": "Σ5 (210)[001] symmetric tilt boundary", "r²SCAN": 0.69, "RPBE": 0.69}, {"member": "Σ5 (310)[001] symmetric tilt boundary", "r²SCAN": 2.7, "RPBE": 2.37}, {"member": "Σ13 (320)[001] symmetric tilt boundary", "r²SCAN": 2.4, "RPBE": 2.17}, {"member": "Σ17 (410)[001] symmetric tilt boundary", "r²SCAN": 1.13, "RPBE": 1.07}, {"member": "Σ13 (510)[001] symmetric tilt boundary", "r²SCAN": 1.11, "RPBE": 1.01}, {"member": "Σ5 (001) twist boundary", "r²SCAN": 3.32, "RPBE": 2.9}, {"member": "Σ3 (112)[1-10] symmetric tilt boundary", "r²SCAN": 2.24, "RPBE": 2.02}, {"member": "Σ9 (221)[1-10] symmetric tilt boundary", "r²SCAN": 2.37, "RPBE": 2.08}, {"member": "Σ7 (321)[-111] symmetric tilt boundary", "r²SCAN": 3.99, "RPBE": 3.5}, {"member": "Σ11 (113)[1-10] symmetric tilt boundary", "r²SCAN": 1.44, "RPBE": 1.37}], "agreement": {"margin": 0.05, "all methods": {"on_each_member's_sign": {"agree": 11, "disagree": 0}, "on_each_pair's_order": {"agree": 53, "disagree": 1, "too_close_to_tell": 1}}, "RPBE against r²SCAN": {"on_each_member's_sign": {"agree": 11, "disagree": 0}, "on_each_pair's_order": {"agree": 53, "disagree": 0, "too_close_to_tell": 2}, "mean_difference": -0.235, "mean_absolute_difference_as_percent_of_the_mean_size": 11.0, "mean_absolute_difference_in_changes_between_members_as_percent_of_their_mean_size": 16.6}}}, {"quantity": "segregation energy of the lowest state, in eV (negative where it's bound)", "methods_and_checks": ["r²SCAN forms and saddles in the DFT code, from a learned potential's search, with the other methods as single points on those structures, scaled to their own lattices. They're at 0 K, with one defect in a small periodic cell. Each migration barrier counts from the lowest state in its own cell, so a boundary that binds the mover can have a higher one than the crystal and still carry more. A migration barrier leaves out the cost of forming the defect. No antisites were sought. Too few measurements could be compared to pass or fail our migration barriers in conducting compounds. The mean error of r²SCAN was 1.56 eV for 3 loosely measured activation energies of guests in films of TiN (205% of their size, with all of ours too high). Such measurements disagree widely, and a film may have open gaps between its grains."], "members": [{"member": "Σ3 (111)[1-10] symmetric tilt boundary", "r²SCAN": -1.72, "RPBE": -1.47}, {"member": "Σ5 (210)[001] symmetric tilt boundary", "r²SCAN": -5.42, "RPBE": -5.0}, {"member": "Σ5 (310)[001] symmetric tilt boundary", "r²SCAN": -4.82, "RPBE": -4.42}, {"member": "Σ13 (320)[001] symmetric tilt boundary", "r²SCAN": -5.93, "RPBE": -5.5}, {"member": "Σ17 (410)[001] symmetric tilt boundary", "r²SCAN": -6.03, "RPBE": -5.63}, {"member": "Σ13 (510)[001] symmetric tilt boundary", "r²SCAN": -6.13, "RPBE": -5.73}, {"member": "Σ5 (001) twist boundary", "r²SCAN": -6.13, "RPBE": -5.58}, {"member": "Σ3 (112)[1-10] symmetric tilt boundary", "r²SCAN": -5.6, "RPBE": -5.16}, {"member": "Σ9 (221)[1-10] symmetric tilt boundary", "r²SCAN": -5.93, "RPBE": -5.4}, {"member": "Σ7 (321)[-111] symmetric tilt boundary", "r²SCAN": -5.75, "RPBE": -5.33}, {"member": "Σ11 (113)[1-10] symmetric tilt boundary", "r²SCAN": -6.4, "RPBE": -5.85}], "agreement": {"margin": 0.05, "all methods": {"on_each_member's_sign": {"agree": 11, "disagree": 0}, "on_each_pair's_order": {"agree": 52, "disagree": 1, "too_close_to_tell": 2}}, "RPBE against r²SCAN": {"on_each_member's_sign": {"agree": 11, "disagree": 0}, "on_each_pair's_order": {"agree": 52, "disagree": 0, "too_close_to_tell": 3}, "mean_difference": 0.435, "mean_absolute_difference_as_percent_of_the_mean_size": 8.0, "mean_absolute_difference_in_changes_between_members_as_percent_of_their_mean_size": 8.1}}}, {"quantity": "migration barrier in the easiest direction less the perfect crystal's, in eV"}, {"quantity": "activation energy of that mover's dilute flux in the easiest direction less the perfect crystal's, in eV (with the segregation energy counted)"}]}